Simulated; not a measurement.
{"title": "Diffusion of Os through tetragonal Mo₂N, as an interstitial", "series": ["Guests in tetragonal Mo₂N, between the sites", "Os in conducting nitrides, between the sites"], "method": "Plane-wave PAW DFT in our DFT code, in a neutral periodic cell of the ideal crystal, of fixed size, at 0 K, with no zero-point energy or spin–orbit coupling. The learned potential PET-OMat-S 1.0 proposed starting structures, and gives none of the values. r²SCAN relaxed them with quicker settings: a 2×2×2 k-mesh, a smearing of 0.2 eV, coarser grids, larger cores for a host's late metals, and plane waves that fade out around 390 eV. r²SCAN's energies are single points at those structures, on a 6×6×6 mesh (interpolated from a coarser one) with that cutoff at 570 eV and a search for lower electronic and magnetic states, and are extrapolated from a smearing of 0.1 eV to none. PBEsol, RPBE and optB86b-vdW gave single points on the coarse mesh, with spin only where r²SCAN has moments and with those structures stretched to each one's own lattice, and take r²SCAN's correction for the mesh.", "search": "The potential found 35 forms and tried 117 paths between them. r²SCAN then made 23 relaxations, screened the saddles that could matter by single points, and made 8 climbing-image elastic bands, from bent starts. No saddle's vibrations were calculated. The search lets the guest push out a host atom that stays near, but adds no other defect to the ideal crystal. This is diffusion through the perfect lattice, while in a real film grain boundaries are often much faster.", "definitions": "The migration barrier is the highest saddle of the lowest path found on which the guest can travel without end, over the defect's lowest form. The highest saddle over the guest's own element is the solution energy plus the barrier. The guest comes from hexagonal close-packed Os. A relaxation volume is by how much the defect would swell the crystal at a fixed shape (which the bulk modulus also assumes), and directions are on the conventional cell's three axes.", "known_errors": "Interstitials' barriers in compounds haven't been checked against measurements. In tests, a final mesh 1.6 times as dense moved 9 barriers by 0.01 eV on average (0.4% of their size, and 0.03 eV at most), and 21 vacancies' formation energies by 0.03 eV on average (1.4% of their size, and 0.13 eV at most). Cells of twice the size moved 14 barriers by 0.09 eV on average (3.0% of their size, and 0.39 eV at most), and 12 vacancies' formation energies by 0.07 eV on average (2.3% of their size, and 0.29 eV at most). VASP in our DFT code's place moved 7 barriers by 0.01 eV on average (0.3% of their size, and 0.02 eV at most), and 4 vacancies' formation energies by 0.01 eV on average (0.3% of their size, and 0.02 eV at most). The search can miss a lower path or form. Of 53 routes that a test searched again, twice as hard and with other potentials, 4 ended with a saddle or a resting form over 0.1 eV lower, and 2 with one that much higher, by up to 23% of the barrier. ", "doubts": ["Some of these results are doubtful; see the notes after them."], "host": {"name": "tetragonal Mo₂N", "structure": "β-Mo₂N type, which is rock salt with ordered vacancies on half the nitrogen sites", "space_group": "I4_1/amd (141)", "r²SCAN lattice constants, Å": [4.254, 4.254, 7.929], "r²SCAN bulk modulus, GPa": 318, "supercell": "96 sites, at least 11.63 Å from their images", "formation energy, eV per atom": {"r²SCAN": -0.32, "PBEsol": -0.41, "RPBE": -0.14, "optB86b-vdW": -0.39}, "r²SCAN mean Bader charges, e": {"Mo": 0.79, "N": -1.57}}, "values": {"migration barrier, eV": {"r²SCAN": 1.16, "PBEsol": 1.2, "RPBE": 1.14, "optB86b-vdW": 1.17}, "solution energy, eV": {"r²SCAN": 6.17, "PBEsol": 6.35, "RPBE": 5.78, "optB86b-vdW": 6.04}, "highest saddle over the guest's own element, eV": {"r²SCAN": 7.33, "PBEsol": 7.54, "RPBE": 6.91, "optB86b-vdW": 7.21}, "directions": "That barrier is for travel in all three dimensions.", "agreement": "r²SCAN, PBEsol, RPBE and optB86b-vdW put the migration barrier from 1.14 to 1.20 eV, a spread of 5% of r²SCAN's value."}, "rates": {"about": "Each is log₁₀ of a rate in s⁻¹, as ν exp(−E/kT) with that functional's energy. ν is 2.1 THz, the frequency in a sine-shaped well of the limiting hop's r²SCAN height, length and mass. That leaves out the entropy and the number of equivalent hops, which can add two or more decades, and an error of 0.1 eV is 0.75 decades at 400 °C.", "one interstitial's passages over the highest saddle": {"100 °C": {"r²SCAN": -3.3, "PBEsol": -3.8, "RPBE": -3.0, "optB86b-vdW": -3.5}, "400 °C": {"r²SCAN": 3.6, "PBEsol": 3.4, "RPBE": 3.8, "optB86b-vdW": 3.6}, "800 °C": {"r²SCAN": 6.9, "PBEsol": 6.7, "RPBE": 7.0, "optB86b-vdW": 6.8}}}, "the lowest form, in r²SCAN": {"form": "The guest lies off the sites, 1.78 Å from the nearest.", "guest's nearest atoms' distances, Å": {"N": [2.29, 2.8, 2.8], "Mo": [2.35, 2.35, 2.35, 2.35, 2.69, 2.7]}, "guest's Bader charge, e": -0.66, "guest's Bader volume, Å³": 16.2, "guest's moment, μB": 0.0, "relaxation volume, Å³": 21.4, "atoms around the guest (x y z from it, Å)": "N -1.62 -1.62 0.00; Mo 0.49 -2.29 0.05; Mo -2.29 0.49 -0.05; Mo 0.64 0.44 2.22; Mo 0.44 0.64 -2.22; Mo 0.38 2.67 -0.12; Mo 2.67 0.38 0.12; N 0.44 -1.73 2.16; N -1.73 0.44 -2.16; N -1.77 2.50 0.10; N 2.50 -1.77 -0.10; Mo -1.70 -1.76 2.08; Mo -1.76 -1.70 -2.08; N 0.39 2.52 2.00; N 2.52 0.39 -2.00; N 2.47 2.47 0.00"}, "the highest saddle, in r²SCAN": {"on a hop in which": "the guest moves 2.52 Å", "guest's nearest atoms' distances, Å": {"N": [2.06, 2.54], "Mo": [2.26, 2.37, 2.56, 2.6]}, "guest's Bader charge, e": -0.41, "guest's Bader volume, Å³": 16.0, "guest's moment, μB": 0.0, "relaxation volume, Å³": 22.2, "atoms around the guest (x y z from it, Å)": "N -1.81 0.66 -0.73; Mo 0.91 1.78 -1.05; Mo 0.54 -1.77 1.48; N -1.69 -1.45 1.22; Mo -1.97 0.72 1.47; Mo -1.89 -1.50 -0.96; Mo 0.34 -1.35 -2.52; Mo 2.44 -1.34 -0.78; Mo 2.56 0.68 1.25; N 2.73 0.79 -0.84; N 0.36 0.77 -2.89; Mo 0.36 2.88 1.36; Mo 0.34 0.63 3.13; N 2.58 -1.48 1.29; Mo -1.76 0.69 -2.84; Mo -1.88 2.80 -0.88"}, "path": {"about": "Energies here are r²SCAN's with the quicker settings, over form A, which is the lowest with the final ones. These hops can be repeated without end, and each round advances the guest by 2.49 Å along [1 -1 -1] on average.", "forms": {"A": {"energy, eV": 0.0, "form": "The guest lies off the sites, 1.78 Å from the nearest."}}, "hops": [{"from": "A", "to": "A", "in which": "the guest moves 2.52 Å", "top, eV": 1.14}]}, "notes_on_the_results": {"doubts": ["With the quicker settings the perfect supercell distorts by itself, and gains 0.18 eV. Its defects may distort it differently, so their energies are uncertain by about that much.", "In r²SCAN this ideal crystal would gain by forming vacancies at any chemical potentials, so a real one probably differs from it, and nothing is given for an equilibrium.", "With the quicker settings r²SCAN also found a structure 0.25 eV under the lowest interstitial, in which the defect has come apart or disordered the host. It isn't counted."]}, "run_times": ["r²SCAN relaxation of the perfect supercell, in our DFT code (96 atoms): 57 s on 16 vCPUs (AMD EPYC).", "r²SCAN single points at the full cutoff, on the fine mesh with a search for lower electronic states, and on the coarse mesh, in our DFT code (96 atoms): 1,278 s on 16 vCPUs (AMD EPYC).", "single points in PBEsol, RPBE, optB86b-vdW, in our DFT code (96 atoms): 563 s on 8 vCPUs (Intel Xeon).", "relaxations of a reference crystal or molecule in each functional, in our DFT code, 8 runs (1 to 6 atoms): 7 to 141 s each on 8 vCPUs (AMD EPYC, Intel Xeon).", "a search for forms and paths with the learned potential PET-OMat-S 1.0, which only proposes structures (97 atoms): 1,586 s on 8 vCPUs (AMD EPYC).", "a stretch of the search for the lowest path, which is many r²SCAN relaxations and elastic bands, in our DFT code (97 atoms): 254 s on one H100.", "r²SCAN single points at the full cutoff, on the fine mesh with a search for lower electronic states, and on the coarse mesh, in our DFT code, 3 runs (97 atoms): 40 to 53 s each on one H100.", "single points in PBEsol, RPBE, optB86b-vdW, in our DFT code (97 atoms): 23 s on one H100."]}